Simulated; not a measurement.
{"series": "Reactions of MoO2Cl2 in the gas: abstraction at Mo–Cl", "what_changes": "the other molecule", "about": "These values are gathered from the members' own records, and the series may have further members that aren't given here. A pair of members is compared in the methods that have both. The methods disagree on it if two put it in opposite orders, each by more than any stated margin, and it's otherwise too close to tell if one is within that margin. Signs are counted likewise. A percentage is null where the mean size is within the margin. Agreement between methods doesn't show that they're right.", "quantities": [{"quantity": "the reaction's enthalpy at 298 K, in kJ/mol", "methods_and_checks": ["Single points in def2-TZVPD in PySCF, on ωB97X-D3(BJ) structures (or in a few cases ωB97X-V's) that the learned potential OrbMol-v2 proposed, with harmonic thermal terms. Each is one reaction of free molecules in the gas, which was listed by rule, and the pair may react faster in another way. Against measurements on small molecules, ωB97M-V missed three of our five marks. Its reaction enthalpies are off by 7 kJ/mol on average (8%) in 27 cases with no transition metal, which passed, and by 20 (24%) in 14 with one, which missed. Its 16 rates of abstraction are off threefold on average, which passed. Its 12 other rates are off twentyfold, and their changes between like cases by 106%, which missed. The worst are its only two of transition metals: Ti(NMe2)4 with NH3 is ten million times too slow, for no known reason, and Fe(CO)4 with H2, which changes spin, 20,000 times too fast. Its 20 activation energies are off by 7 kJ/mol (42%), which missed. In that order CCSD(T), which lacks that Ti case, is off by 6%, 16%, elevenfold, eightfold and 21%. Four more cases have no calculated rate. Nearly all the rates are of silanes and germanes, and none is of Mo, W, Ru, Rh or Ir, nor of an exchange between centres, a silylation, an addition to an oxo or a transfer of O."], "members": [{"member": "MoO2Cl2 + CH3 → MoO2Cl + CH3Cl", "ωB97M-V": 44.8, "PW6B95-D3(BJ)": 55.0, "PBE0-D3(BJ)": 61.0, "r²SCAN-D4": 93.5}, {"member": "MoO2Cl2 + GeH3 → MoO2Cl + GeH3Cl", "note": "Its own record has doubts.", "ωB97M-V": -8.3, "PW6B95-D3(BJ)": 0.7, "PBE0-D3(BJ)": 6.7, "r²SCAN-D4": 27.6}, {"member": "MoO2Cl2 + H → MoO2Cl + HCl", "note": "Its own record has doubts.", "ωB97M-V": -31.5, "PW6B95-D3(BJ)": -19.0, "PBE0-D3(BJ)": -11.1, "r²SCAN-D4": 2.4}, {"member": "MoO2Cl2 + SiCl3 → MoO2Cl + SiCl4", "note": "Its own record has doubts.", "ωB97M-V": -64.5, "PW6B95-D3(BJ)": -40.3, "PBE0-D3(BJ)": -34.6, "r²SCAN-D4": -14.6}, {"member": "MoO2Cl2 + SiH3 → MoO2Cl + SiH3Cl", "note": "Its own record has doubts.", "ωB97M-V": -62.0, "PW6B95-D3(BJ)": -44.9, "PBE0-D3(BJ)": -35.2, "r²SCAN-D4": -14.9}], "agreement": {"margin": 4.0, "all methods": {"on_each_member's_sign": {"agree": 3, "disagree": 1, "too_close_to_tell": 1}, "on_each_pair's_order": {"agree": 9, "disagree": 0, "too_close_to_tell": 1}}, "PW6B95-D3(BJ) against ωB97M-V": {"on_each_member's_sign": {"agree": 4, "disagree": 0, "too_close_to_tell": 1}, "on_each_pair's_order": {"agree": 9, "disagree": 0, "too_close_to_tell": 1}, "mean_difference": 14.6, "mean_absolute_difference_as_percent_of_the_mean_size": 34.6, "mean_absolute_difference_in_changes_between_members_as_percent_of_their_mean_size": 13.7}, "PBE0-D3(BJ) against ωB97M-V": {"on_each_member's_sign": {"agree": 4, "disagree": 1}, "on_each_pair's_order": {"agree": 9, "disagree": 0, "too_close_to_tell": 1}, "mean_difference": 21.7, "mean_absolute_difference_as_percent_of_the_mean_size": 51.3, "mean_absolute_difference_in_changes_between_members_as_percent_of_their_mean_size": 14.8}, "r²SCAN-D4 against ωB97M-V": {"on_each_member's_sign": {"agree": 3, "disagree": 1, "too_close_to_tell": 1}, "on_each_pair's_order": {"agree": 9, "disagree": 0, "too_close_to_tell": 1}, "mean_difference": 43.1, "mean_absolute_difference_as_percent_of_the_mean_size": 102.1, "mean_absolute_difference_in_changes_between_members_as_percent_of_their_mean_size": 16.5}}}, {"quantity": "the enthalpy of the fastest path's highest saddle over the free reactants at 298 K, in kJ/mol", "methods_and_checks": ["Single points in def2-TZVPD in PySCF, on ωB97X-D3(BJ) structures (or in a few cases ωB97X-V's) that the learned potential OrbMol-v2 proposed, with harmonic thermal terms. Each is one reaction of free molecules in the gas, which was listed by rule, and the pair may react faster in another way. Against measurements on small molecules, ωB97M-V missed three of our five marks. Its reaction enthalpies are off by 7 kJ/mol on average (8%) in 27 cases with no transition metal, which passed, and by 20 (24%) in 14 with one, which missed. Its 16 rates of abstraction are off threefold on average, which passed. Its 12 other rates are off twentyfold, and their changes between like cases by 106%, which missed. The worst are its only two of transition metals: Ti(NMe2)4 with NH3 is ten million times too slow, for no known reason, and Fe(CO)4 with H2, which changes spin, 20,000 times too fast. Its 20 activation energies are off by 7 kJ/mol (42%), which missed. In that order CCSD(T), which lacks that Ti case, is off by 6%, 16%, elevenfold, eightfold and 21%. Four more cases have no calculated rate. Nearly all the rates are of silanes and germanes, and none is of Mo, W, Ru, Rh or Ir, nor of an exchange between centres, a silylation, an addition to an oxo or a transfer of O."], "members": [{"member": "MoO2Cl2 + CH3 → MoO2Cl + CH3Cl", "ωB97M-V": 60.9, "PW6B95-D3(BJ)": 43.9, "PBE0-D3(BJ)": 43.5, "r²SCAN-D4": 43.5}, {"member": "MoO2Cl2 + GeH3 → MoO2Cl + GeH3Cl", "note": "Its own record has doubts.", "ωB97M-V": -14.6, "PW6B95-D3(BJ)": -21.4, "PBE0-D3(BJ)": -18.4, "r²SCAN-D4": -8.7}, {"member": "MoO2Cl2 + H → MoO2Cl + HCl", "note": "Its own record has doubts.", "ωB97M-V": 14.2, "PW6B95-D3(BJ)": 4.5, "PBE0-D3(BJ)": 5.3, "r²SCAN-D4": -6.6}, {"member": "MoO2Cl2 + SiCl3 → MoO2Cl + SiCl4", "note": "Its own record has doubts.", "ωB97M-V": -9.2, "PW6B95-D3(BJ)": -11.0, "PBE0-D3(BJ)": -9.7, "r²SCAN-D4": -0.9}], "agreement": {"margin": 4.0, "all methods": {"on_each_member's_sign": {"agree": 2, "disagree": 1, "too_close_to_tell": 1}, "on_each_pair's_order": {"agree": 4, "disagree": 1, "too_close_to_tell": 1}}, "PW6B95-D3(BJ) against ωB97M-V": {"on_each_member's_sign": {"agree": 4, "disagree": 0}, "on_each_pair's_order": {"agree": 6, "disagree": 0}, "mean_difference": -8.82, "mean_absolute_difference_as_percent_of_the_mean_size": 35.7, "mean_absolute_difference_in_changes_between_members_as_percent_of_their_mean_size": 19.4}, "PBE0-D3(BJ) against ωB97M-V": {"on_each_member's_sign": {"agree": 4, "disagree": 0}, "on_each_pair's_order": {"agree": 6, "disagree": 0}, "mean_difference": -7.65, "mean_absolute_difference_as_percent_of_the_mean_size": 30.9, "mean_absolute_difference_in_changes_between_members_as_percent_of_their_mean_size": 22.3}, "r²SCAN-D4 against ωB97M-V": {"on_each_member's_sign": {"agree": 2, "disagree": 1, "too_close_to_tell": 1}, "on_each_pair's_order": {"agree": 4, "disagree": 1, "too_close_to_tell": 1}, "mean_difference": -6.0, "mean_absolute_difference_as_percent_of_the_mean_size": 53.0, "mean_absolute_difference_in_changes_between_members_as_percent_of_their_mean_size": 44.3}}}]}